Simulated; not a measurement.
{"series": "Ordered monolayers: R = octyl; bare NiAl(110); 3.46 molecules per nm²", "what_changes": "the head", "about": "These values are gathered from the members' own records, and the series may have further members that aren't given here. A pair of members is compared in the methods that have both. The methods disagree on it if two put it in opposite orders, each by more than any stated margin, and it's otherwise too close to tell if one is within that margin. Signs are counted likewise. A percentage is null where the mean size is within the margin. Agreement between methods doesn't show that they're right.", "quantities": [{"quantity": "the energy of the equation, per molecule, in eV", "methods_and_checks": ["Plane-wave PAW DFT in VASP 6.6.1, at 0 K with no vibrations. rev-vdW-DF2 relaxed the structures, and r²SCAN+rVV10, optB88-vdW and BEEF-vdW are single points on those. These calculations missed our marks against measured monolayers, as their changes of work function are off by 69 to 87%, mostly too negative, and their energies are unchecked. A second, harder search of 55 random layers found a packing over 0.1 eV lower for 3 of them, by up to 0.3 eV (16%). It moved their changes of work function, which depend strongly on the packing, by about 0.14 eV (12%) on average, and by up to 1.6 eV."], "members": [{"member": "R–COOH → RCOO* + ½ H₂", "rev-vdW-DF2": -2.08, "r²SCAN+rVV10": -2.08, "optB88-vdW": -2.48, "BEEF-vdW": -1.89}, {"member": "R–C≡CH → RCC* + ½ H₂", "rev-vdW-DF2": -1.7, "r²SCAN+rVV10": -1.88, "optB88-vdW": -1.82, "BEEF-vdW": -1.09}, {"member": "R–NH₂ → RNH₂*", "rev-vdW-DF2": -1.4, "r²SCAN+rVV10": -1.46, "optB88-vdW": -1.66, "BEEF-vdW": -0.96}, {"member": "R–OH → RO* + ½ H₂", "rev-vdW-DF2": -1.49, "r²SCAN+rVV10": -1.44, "optB88-vdW": -1.81, "BEEF-vdW": -1.24}, {"member": "R–PO(OH)₂ → RPO₃* + H₂", "note": "The molecules have pulled 1 Al a cell out of the face, so they may go on to etch it.", "rev-vdW-DF2": -3.42, "r²SCAN+rVV10": -3.46, "optB88-vdW": -3.94, "BEEF-vdW": -3.06}, {"member": "R–PO(OH)₂ → RPO₃H* + ½ H₂", "rev-vdW-DF2": -2.83, "r²SCAN+rVV10": -2.87, "optB88-vdW": -3.26, "BEEF-vdW": -2.55}, {"member": "R–SH → RS* + ½ H₂", "rev-vdW-DF2": -1.79, "r²SCAN+rVV10": -1.87, "optB88-vdW": -2.02, "BEEF-vdW": -1.28}, {"member": "R–SO₃H → RSO₃* + ½ H₂", "rev-vdW-DF2": -2.43, "r²SCAN+rVV10": -2.44, "optB88-vdW": -2.87, "BEEF-vdW": -2.21}], "agreement": {"margin": 0.1, "all methods": {"on_each_member's_sign": {"agree": 8, "disagree": 0}, "on_each_pair's_order": {"agree": 24, "disagree": 1, "too_close_to_tell": 3}}, "r²SCAN+rVV10 against rev-vdW-DF2": {"on_each_member's_sign": {"agree": 8, "disagree": 0}, "on_each_pair's_order": {"agree": 26, "disagree": 0, "too_close_to_tell": 2}, "mean_difference": -0.045, "mean_absolute_difference_as_percent_of_the_mean_size": 2.7, "mean_absolute_difference_in_changes_between_members_as_percent_of_their_mean_size": 9.3}, "optB88-vdW against rev-vdW-DF2": {"on_each_member's_sign": {"agree": 8, "disagree": 0}, "on_each_pair's_order": {"agree": 25, "disagree": 0, "too_close_to_tell": 3}, "mean_difference": -0.34, "mean_absolute_difference_as_percent_of_the_mean_size": 15.9, "mean_absolute_difference_in_changes_between_members_as_percent_of_their_mean_size": 19.0}, "BEEF-vdW against rev-vdW-DF2": {"on_each_member's_sign": {"agree": 8, "disagree": 0}, "on_each_pair's_order": {"agree": 24, "disagree": 1, "too_close_to_tell": 3}, "mean_difference": 0.358, "mean_absolute_difference_as_percent_of_the_mean_size": 16.7, "mean_absolute_difference_in_changes_between_members_as_percent_of_their_mean_size": 21.6}}}, {"quantity": "the change of work function, in eV", "methods_and_checks": ["Plane-wave PAW DFT in VASP 6.6.1, at 0 K with no vibrations. rev-vdW-DF2 relaxed the structures, and r²SCAN+rVV10, optB88-vdW and BEEF-vdW are single points on those. These calculations missed our marks against measured monolayers, as their changes of work function are off by 69 to 87%, mostly too negative, and their energies are unchecked. A second, harder search of 55 random layers found a packing over 0.1 eV lower for 3 of them, by up to 0.3 eV (16%). It moved their changes of work function, which depend strongly on the packing, by about 0.14 eV (12%) on average, and by up to 1.6 eV."], "members": [{"member": "R–COOH → RCOO* + ½ H₂", "rev-vdW-DF2": -1.59, "r²SCAN+rVV10": -1.73, "optB88-vdW": -1.58, "BEEF-vdW": -1.52}, {"member": "R–C≡CH → RCC* + ½ H₂", "rev-vdW-DF2": -1.39, "r²SCAN+rVV10": -1.51, "optB88-vdW": -1.36, "BEEF-vdW": -1.33}, {"member": "R–NH₂ → RNH₂*", "rev-vdW-DF2": -2.5, "r²SCAN+rVV10": -2.62, "optB88-vdW": -2.51, "BEEF-vdW": -2.5}, {"member": "R–OH → RO* + ½ H₂", "rev-vdW-DF2": -1.77, "r²SCAN+rVV10": -1.88, "optB88-vdW": -1.77, "BEEF-vdW": -1.71}, {"member": "R–PO(OH)₂ → RPO₃* + H₂", "note": "The molecules have pulled 1 Al a cell out of the face, so they may go on to etch it.", "rev-vdW-DF2": -1.77, "r²SCAN+rVV10": -1.89, "optB88-vdW": -1.72, "BEEF-vdW": -1.68}, {"member": "R–PO(OH)₂ → RPO₃H* + ½ H₂", "rev-vdW-DF2": -1.68, "r²SCAN+rVV10": -1.77, "optB88-vdW": -1.65, "BEEF-vdW": -1.61}, {"member": "R–SH → RS* + ½ H₂", "rev-vdW-DF2": -1.07, "r²SCAN+rVV10": -1.17, "optB88-vdW": -1.06, "BEEF-vdW": -0.99}, {"member": "R–SO₃H → RSO₃* + ½ H₂", "rev-vdW-DF2": -0.76, "r²SCAN+rVV10": -0.83, "optB88-vdW": -0.74, "BEEF-vdW": -0.68}], "agreement": {"margin": 0.3, "all methods": {"on_each_member's_sign": {"agree": 8, "disagree": 0}, "on_each_pair's_order": {"agree": 19, "disagree": 0, "too_close_to_tell": 9}}, "r²SCAN+rVV10 against rev-vdW-DF2": {"on_each_member's_sign": {"agree": 8, "disagree": 0}, "on_each_pair's_order": {"agree": 20, "disagree": 0, "too_close_to_tell": 8}, "mean_difference": -0.109, "mean_absolute_difference_as_percent_of_the_mean_size": 6.9, "mean_absolute_difference_in_changes_between_members_as_percent_of_their_mean_size": 4.2}, "optB88-vdW against rev-vdW-DF2": {"on_each_member's_sign": {"agree": 8, "disagree": 0}, "on_each_pair's_order": {"agree": 19, "disagree": 0, "too_close_to_tell": 9}, "mean_difference": 0.0175, "mean_absolute_difference_as_percent_of_the_mean_size": 1.3, "mean_absolute_difference_in_changes_between_members_as_percent_of_their_mean_size": 3.8}, "BEEF-vdW against rev-vdW-DF2": {"on_each_member's_sign": {"agree": 8, "disagree": 0}, "on_each_pair's_order": {"agree": 20, "disagree": 0, "too_close_to_tell": 8}, "mean_difference": 0.0637, "mean_absolute_difference_as_percent_of_the_mean_size": 4.1, "mean_absolute_difference_in_changes_between_members_as_percent_of_their_mean_size": 4.7}}}]}